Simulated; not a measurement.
{"formula": "PaSe5", "space_group": "Cmcm", "property": "plasma frequency and Fermi velocity", "method": {"name": "r²SCAN+rVV10", "program": "The DFT code and BoltzTraP2 26.3.1", "known_error": "In our tests on 28 metals, its plasma frequencies missed the measured ones by 13% in the median and were mostly too high, most of all in the magnets Fe and FeSn, at 1.7 and 2.6 times the measured."}, "notes": ["BoltzTraP2 interpolated the bands from 1776 irreducible k-points. The sums over the Fermi surface are at 300 K, without spin–orbit coupling. The plasma frequency is Drude's, unscreened. All electrons are taken to have one mean free path λ, which isn't calculated. Correlations that make electrons heavier are left out.", "In reality an actinide's 5f bands are much changed by spin–orbit coupling and by correlation, which are left out, so these figures are only a rough guide wherever those bands reach the Fermi level.", "The remaining notes are on the crystal's structure and ground state.", "Few compounds of Pa have been made, so a missing competing phase is likelier than usual."], "caution": "Some of these results are doubtful; see the notes after them.", "values": {"plasma_frequency_eV": 2.01, "rms_fermi_velocity_1e5_m_per_s": 6.77, "resistivity_times_mean_free_path_1e-16_ohm_m2": 84.6, "lowest_plasma_frequency_eV": 0.12, "highest_plasma_frequency_eV": 3.46, "resistivity_times_mean_free_path_along_best_axis_1e-16_ohm_m2": 28.4, "resistivity_times_mean_free_path_along_worst_axis_1e-16_ohm_m2": null}, "structure": {"cell": {"a": 4.125, "b": 13.104, "c": 13.386}, "sites": [["Pa", "4c", 0, 0.2079, 0.25], ["Se", "4c", 0, 0.8458, 0.25], ["Se", "8f", 0, 0.2826, 0.0382], ["Se", "8f", 0, 0.4212, 0.6614]], "relaxed_in": "r²SCAN+rVV10", "starting_structure": "a guess, made by putting other elements into a known structure and scaling its cell"}, "ground_state": {"method": "r²SCAN+rVV10", "program": "dft", "energy_above_hull_meV_per_atom": 115, "magnetic_order": "none"}, "notes_on_the_results": {"notes": ["The plasma frequency is 3.46 eV along a, 0.25 along c and 0.12 along b, with a root mean square of 2.01. On their own k-mesh, these sums have 0.10 states per eV and atom at the Fermi level.", "The resistivity times λ is 28.4 × 10⁻¹⁶ Ω m² along a, 5400 along c and 17000 along b, with a harmonic mean of 84.6. A product of over 999 isn't given as a value, since it is only rough, and the k-mesh's noise can make it far too low.", "A plasma frequency under 0.2 eV may be mostly the k-mesh's noise.", "Its free electrons move almost only along one direction. Such a metal often opens a gap by a Peierls distortion, which needs a larger cell or less symmetry than the relaxation allows.", "The remaining notes are on the crystal's structure and ground state.", "The crystal's relaxation moved far from the starting structure."]}, "run_times": {"this_property": ["r²SCAN+rVV10 single point with band energies, 10 runs (12 atoms, 180 k-points): from 20 s (bands at 54 k-points) to 76 s (bands at 888 k-points) on 16 vCPUs (Intel Xeon), summing to 7.5 min.", "BoltzTraP2, band interpolation and Boltzmann transport, 5 runs (12 atoms, 7 bands): from 3 s (54 irreducible k-points) to 20 s (1,776 irreducible k-points) on 4 vCPUs (AMD EPYC), summing to 36 s.", "Together these used 2.0 vCPU-hours."]}}